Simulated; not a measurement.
{"property": "how strain changes a point defect's energies", "host": "wurtzite AlN", "formula": "AlN", "defect": "Si on a site of Al paired with Ti on a site of Al", "symbol": "Si_Al–Ti_Al", "method": "Plane-wave PAW DFT, in a supercell of 300 sites with one k-point at Γ, Gaussian smearing of 0.01 eV and no symmetry, at 0 K and without vibrations, dispersion or spin–orbit coupling. Each charge starts from its own lowest site, structure and spin, which a search of many sites, rebonded shapes and random moves had found in r²SCAN and HSE06, without strain and with an older build. HSE06 relaxed the atoms to 0.005 eV/Å without strain, and to 0.01 at each strain of the series. DD-r²SCAN and r²SCAN each moved the atoms again, without strain. Each method has its own lattice and elastic constants, and its cutoff's middle is 510 eV in HSE06, 570 eV in DD-r²SCAN and 570 eV in r²SCAN. DD-r²SCAN is a dielectric-dependent global hybrid on r²SCAN, whose 23.6% of exact exchange is the inverse of r²SCAN's optical permittivity. G₀W₀ gives only the slope of the host's gap, on r²SCAN's orbitals and lattice and among 6×6×2 k-points, and warned that its gap or screening isn't converged. Each relaxed cell was searched for lower electronic states, with an open shell's net spin held. A strained one starts from the unstrained structure and magnetic order, so another form may come lower under strain. Dipoles come from the stress less the perfect supercell's, averaged over the defect's own symmetry. Charged formation energies have Kumagai and Oba's correction, with r²SCAN's static permittivity and its slope in the strain. Their dipoles take the band edge's own slope, in place of the program's estimated offset.", "known_error": "Against measurements, and as a share of their mean size, HSE06 missed the volumes of 12 dopants in Si, Ge, GaAs and diamond by 20% on average, the pressure shifts of 16 levels in Si, Ge, GaAs and InP by 19%, and the traceless dipoles of 6 defects in Si and diamond by 26%, with every clear sign right. Most of those levels' shifts are largely the band's own. No other host was checked, and so no oxide or nitride.", "definitions": "Strain and stress are positive in tension. The conventional cell's a lies along x and its b in the plane of x and y, and tensors are listed as xx, yy, zz, yz, xz and xy. The elastic dipole is minus the formation energy's slope in the strain, with the atoms' chemical potentials fixed. The relaxation volume is that energy's slope in the pressure, where 1 Å³ is 6.24 meV/GPa. It's the crystal's change of volume at a fixed number of sites. An atom's listed neighbours are only its nearest, and may leave out bonds that are over about a tenth longer. A charged defect's values depend on where its electrons go, and have the Fermi level tied to the valence band's top unless they name the conduction band. Where a strain splits either edge, dipoles and slopes take its mean, while the series takes the highest valence state and the lowest conduction one. Under biaxial strain the crystal is a film on the named plane with a free face, and under uniaxial stress a bar along the named direction with free sides, both by linear elasticity. Slopes are for the printed orientation under each equivalent plane or direction. The series takes at each sign the one that lowers the energy most, as if the defect could turn. Each charge is oriented and turned by itself, so the difference of two charges' printed slopes needn't be a level's. The values hold only for the printed form and its copies under the host's symmetry. Any form on an unlike site or along an unlike bond (basal instead of along c, or the reverse) wasn't strained, though it can lie close in energy and have slopes of the other sign.", "notes": ["By the search it can also take the charge +2, at which it wasn't strained."], "host_crystal": {"space_group": "P6_3mc", "a_b_c_Å": {"HSE06": [3.105, 3.105, 4.968], "DD-r²SCAN": [3.094, 3.094, 4.951], "r²SCAN": [3.107, 3.107, 4.979]}, "volume_per_atom_Å3": {"HSE06": 10.37, "DD-r²SCAN": 10.26, "r²SCAN": 10.41}, "bulk_modulus_GPa": {"HSE06": 212, "DD-r²SCAN": 220, "r²SCAN": 210}, "elastic_constants_in_HSE06_GPa": {"C11": 406, "C12": 140, "C13": 110, "C33": 381, "C44": 123, "C66": 133}, "band_gap_eV": {"HSE06": 5.62, "DD-r²SCAN": 6.79, "r²SCAN": 4.91}, "gap_under_pressure_meV_per_GPa": {"HSE06": 43.7, "DD-r²SCAN": 43.8, "r²SCAN": 42.1, "G₀W₀": 47.5}, "dipole_to_add_per_unit_charge_for_the_conduction_band_in_HSE06_eV": [12.2, 12.2, 4.4, 0.0, 0.0, 0.0]}, "states": [{"charge": 1, "net_spin_μB": 1, "structure_in_HSE06": {"point_group_within_0.04_Å": "1", "in_words": "One Ti has 4 N at 1.95 to 2.06 Å, and lies on a site of Al, which in the perfect crystal has 4 neighbours at a mean 1.89 Å. One Si has 4 N at 1.74 to 1.78 Å, and lies on a site of Al, which in the perfect crystal has 4 neighbours at a mean 1.89 Å. The largest moments, in μB, are 0.82 on Ti.", "nearest_atoms_Å": ["Si 0.80 -1.38 0.07", "Ti -0.80 1.38 -0.07", "N 0.87 0.26 -0.53", "N 2.24 -2.22 -0.50", "N 0.77 -1.35 1.85", "N -0.68 -2.19 -0.50", "N -0.78 3.26 -0.55", "N -2.42 0.38 -0.57", "N -0.78 1.36 1.99"]}, "Bader_charges_and_volumes_in_HSE06": "Ti +1.85 e and 9.0 Å³; Si +3.13 e and 3.4 Å³; the perfect host's Al +2.48 e and 3.7 Å³; the perfect host's N -2.48 e and 17.0 Å³", "elastic_dipole_eV": {"HSE06": [-1.2, 1.3, 4.2, 0.5, 0.1, -0.9], "DD-r²SCAN": [-0.9, 1.7, 4.4, 0.5, 0.1, -0.9], "r²SCAN": [-1.1, 1.5, 4.5, 0.4, 0.2, -1.0]}, "relaxation_volume_Å3": {"HSE06": 1.2, "DD-r²SCAN": 1.4, "r²SCAN": 1.4}, "relaxation_volume_with_the_Fermi_level_at_the_conduction_band_Å3": {"HSE06": 8.2, "DD-r²SCAN": 8.4, "r²SCAN": 8.1}, "slopes_of_the_formation_energy": {"meV_per_%_of_biaxial_strain": {"(0 0 1)": {"HSE06": 24, "DD-r²SCAN": 18, "r²SCAN": 21}}, "meV_per_%_of_strain_under_uniaxial_stress": {"[1 0 0]": {"HSE06": 24, "DD-r²SCAN": 23, "r²SCAN": 24}, "[1 1 0]": {"HSE06": 11, "DD-r²SCAN": 8, "r²SCAN": 10}, "[0 1 0]": {"HSE06": -10, "DD-r²SCAN": -12, "r²SCAN": -12}}}}, {"charge": 0, "net_spin_μB": 2, "structure_in_HSE06": {"point_group_within_0.04_Å": "1", "in_words": "One Si has 4 N at 1.71 to 1.79 Å, and lies on a site of Al, which in the perfect crystal has 4 neighbours at a mean 1.89 Å. One Ti has 4 N at 2.06 to 2.18 Å and 3 Al at 2.92 to 2.94 Å, and lies 0.20 Å from a site of Al, which in the perfect crystal has 4 neighbours at a mean 1.89 Å. The host's other largest moves are N by 0.31 Å. The largest moments, in μB, are 1.50 on Ti.", "nearest_atoms_Å": ["Si -0.80 -1.36 0.10", "Ti 0.80 1.36 -0.10", "N -0.95 0.23 -0.51", "N -0.76 -1.35 1.89", "N -2.24 -2.23 -0.46", "N 0.70 -2.18 -0.46", "N 0.81 3.38 -0.54", "N 2.54 0.37 -0.54", "N 0.80 1.36 2.08", "Al 0.81 3.20 -2.38", "Al -0.78 0.43 -2.38", "Al 2.40 0.44 -2.39"]}, "Bader_charges_and_volumes_in_HSE06": "Si +3.13 e and 3.4 Å³; Ti +1.48 e and 10.6 Å³", "elastic_dipole_eV": {"HSE06": [6.4, 7.7, -0.1, 0.0, -0.2, 1.4], "DD-r²SCAN": [7.2, 8.6, 0.6, 0.0, -0.1, 1.5], "r²SCAN": [6.2, 7.4, -0.4, -0.1, -0.3, 1.5]}, "relaxation_volume_Å3": {"HSE06": 3.3, "DD-r²SCAN": 3.7, "r²SCAN": 3.1}, "slopes_of_the_formation_energy": {"meV_per_%_of_biaxial_strain": {"(0 0 1)": {"HSE06": -142, "DD-r²SCAN": -154, "r²SCAN": -138}}, "meV_per_%_of_strain_under_uniaxial_stress": {"[1 0 0]": {"HSE06": -42, "DD-r²SCAN": -46, "r²SCAN": -41}, "[1 1 0]": {"HSE06": -70, "DD-r²SCAN": -76, "r²SCAN": -70}, "[0 1 0]": {"HSE06": -38, "DD-r²SCAN": -43, "r²SCAN": -36}}}}, {"charge": -1, "net_spin_μB": 3, "structure_in_HSE06": {"point_group_within_0.04_Å": "1", "in_words": "One Ti has 4 N at 2.06 to 2.24 Å and 4 Al at 2.87 to 2.91 Å, and lies 0.26 Å from a site of Al, which in the perfect crystal has 4 neighbours at a mean 1.89 Å. One Si has 4 N at 1.68 to 1.79 Å, and lies on a site of Al, which in the perfect crystal has 4 neighbours at a mean 1.89 Å. The host's other largest moves are N by 0.40 Å and N by 0.31 Å. The largest moments, in μB, are 1.75 on Ti, 0.16 on Al, 0.12 on Al and 0.10 on N.", "nearest_atoms_Å": ["Ti -0.87 -1.34 -0.10", "Si 0.87 1.34 0.10", "N -0.55 0.72 -0.55", "N 0.90 3.03 -0.46", "N 2.32 0.45 -0.46", "N 0.85 1.29 1.88", "N -2.49 -2.52 -0.59", "N 0.95 -2.39 -0.52", "N -0.70 -1.44 2.13", "Al -2.26 1.17 0.11", "Al -0.71 0.41 -2.39", "Al -3.77 -1.40 0.10", "Al -2.32 -2.35 -2.41"]}, "Bader_charges_and_volumes_in_HSE06": "Ti +1.19 e and 12.0 Å³; Si +3.13 e and 3.3 Å³", "elastic_dipole_eV": {"HSE06": [13.2, 12.7, -2.6, 0.5, 0.2, 1.4], "DD-r²SCAN": [14.1, 13.6, -1.8, 0.4, 0.1, 1.5], "r²SCAN": [12.9, 12.4, -2.8, 0.8, 0.3, 1.5]}, "relaxation_volume_Å3": {"HSE06": 5.4, "DD-r²SCAN": 5.7, "r²SCAN": 5.2}, "relaxation_volume_with_the_Fermi_level_at_the_conduction_band_Å3": {"HSE06": -1.6, "DD-r²SCAN": -1.3, "r²SCAN": -1.5}, "slopes_of_the_formation_energy": {"meV_per_%_of_biaxial_strain": {"(0 0 1)": {"HSE06": -274, "DD-r²SCAN": -287, "r²SCAN": -268}}, "meV_per_%_of_strain_under_uniaxial_stress": {"[1 0 0]": {"HSE06": -100, "DD-r²SCAN": -105, "r²SCAN": -99}, "[1 1 0]": {"HSE06": -111, "DD-r²SCAN": -117, "r²SCAN": -110}, "[0 1 0]": {"HSE06": -80, "DD-r²SCAN": -84, "r²SCAN": -78}}}}], "levels": [{"transition": "(+1/0)", "above_the_valence_band_eV": {"HSE06": 4.36, "DD-r²SCAN": 4.81, "r²SCAN": 3.81}, "growth_of_its_distance_from_the_valence_band_meV_per_GPa": {"HSE06": 13, "DD-r²SCAN": 15, "r²SCAN": 11}, "growth_of_its_distance_from_the_conduction_band_meV_per_GPa": {"HSE06": 31, "DD-r²SCAN": 29, "r²SCAN": 31}}, {"transition": "(0/-1)", "above_the_valence_band_eV": {"HSE06": 5.52, "DD-r²SCAN": 6.13, "r²SCAN": 4.84}, "growth_of_its_distance_from_the_valence_band_meV_per_GPa": {"HSE06": 13, "DD-r²SCAN": 13, "r²SCAN": 13}, "growth_of_its_distance_from_the_conduction_band_meV_per_GPa": {"HSE06": 31, "DD-r²SCAN": 31, "r²SCAN": 29}}], "agreement_of_the_methods": "Each of the defect's volumes and slopes has 3 methods. Of the 21 that aren't close to zero, they agree on every sign, and their range is a median 9% of the largest size. They agree on the order of the charges' volumes.", "series_in_HSE06": {"hydrostatic_pressure": {"volume_change_%": [-1.5, 0.0, 1.5], "pressure_GPa": [3.27, 0.0, -3.08], "band_gap_eV": [5.761, 5.623, 5.485], "charge_+1": {"change_in_formation_energy_meV": [26, 0, -24], "the_same_at_the_conduction_band_meV": [164, 0, -161], "mean_distance_from_Ti_to_its_4_nearest_N_Å": [2.0, 2.008, 2.017], "mean_distance_from_Si_to_its_4_nearest_N_Å": [1.76, 1.768, 1.775]}, "charge_0": {"change_in_formation_energy_meV": [65, 0, -66], "mean_distance_from_Si_to_its_4_nearest_N_Å": [1.757, 1.765, 1.772], "mean_distance_from_Ti_to_its_4_nearest_N_Å": [2.093, 2.104, 2.116]}, "charge_-1": {"change_in_formation_energy_meV": [105, 0, -107], "mean_distance_from_Ti_to_its_4_nearest_N_Å": [2.136, 2.147, 2.159], "mean_distance_from_Si_to_its_4_nearest_N_Å": [1.75, 1.757, 1.765]}, "(+1/0)_above_the_valence_band_eV": [4.402, 4.362, 4.32], "(0/-1)_above_the_valence_band_eV": [5.555, 5.516, 5.474]}, "biaxial_strain_on_(0 0 1)": {"strain_%": [-2.0, -1.0, 0.0, 1.0, 2.0], "stress_GPa": [-10.51, -5.05, 0.0, 4.65, 8.92], "volume_change_per_unit_strain": 1.42, "band_gap_eV": [6.014, 5.84, 5.623, 5.405, 5.189], "rise_of_the_valence_top_beyond_its_mean_slope_meV": [28, -2, 0, -4, -15], "charge_+1": {"change_in_formation_energy_meV": [-26, -27, 0, 18, 28], "the_same_at_the_conduction_band_meV": [365, 190, 0, -200, -406], "mean_distance_from_Ti_to_its_4_nearest_N_Å": [1.986, 1.997, 2.008, 2.02, 2.032], "mean_distance_from_Si_to_its_4_nearest_N_Å": [1.755, 1.761, 1.768, 1.774, 1.781]}, "charge_0": {"change_in_formation_energy_meV": [278, 141, 0, -141, -281], "mean_distance_from_Si_to_its_4_nearest_N_Å": [1.752, 1.758, 1.765, 1.771, 1.778], "mean_distance_from_Ti_to_its_4_nearest_N_Å": [2.077, 2.09, 2.104, 2.118, 2.131]}, "charge_-1": {"change_in_formation_energy_meV": [485, 270, 0, -274, -546], "mean_distance_from_Ti_to_its_4_nearest_N_Å": [2.114, 2.131, 2.147, 2.164, 2.18], "mean_distance_from_Si_to_its_4_nearest_N_Å": [1.748, 1.752, 1.757, 1.763, 1.769]}, "(+1/0)_above_the_valence_band_eV": [4.666, 4.53, 4.362, 4.203, 4.053], "(0/-1)_above_the_valence_band_eV": [5.723, 5.644, 5.516, 5.384, 5.251], "notes": ["At +2%, (0/-1) lies in the conduction band, so the charge -1 isn't stable in the gap there, though the supercell holds it."]}, "uniaxial_stress_along_[1 0 0]_unless_another_is_named": {"strain_%": [-1.0, 0.0, 1.0], "stress_GPa": [-3.53, 0.0, 3.35], "volume_change_per_unit_strain": 0.51, "band_gap_eV": [5.698, 5.623, 5.544], "charge_+1": {"direction": ["[1 0 0]", null, "[0 1 0]"], "change_in_formation_energy_meV": [-26, 0, -12], "the_same_at_the_conduction_band_meV": [49, 0, -91], "mean_distance_from_Ti_to_its_4_nearest_N_Å": [2.005, 2.008, 2.013], "mean_distance_from_Si_to_its_4_nearest_N_Å": [1.765, 1.768, 1.769]}, "charge_0": {"direction": ["[0 1 0]", null, "[1 1 0]"], "change_in_formation_energy_meV": [36, 0, -72], "mean_distance_from_Si_to_its_4_nearest_N_Å": [1.762, 1.765, 1.766], "mean_distance_from_Ti_to_its_4_nearest_N_Å": [2.099, 2.104, 2.109]}, "charge_-1": {"direction": ["[0 1 0]", null, "[1 1 0]"], "change_in_formation_energy_meV": [76, 0, -111], "mean_distance_from_Ti_to_its_4_nearest_N_Å": [2.142, 2.147, 2.154], "mean_distance_from_Si_to_its_4_nearest_N_Å": [1.755, 1.757, 1.759]}, "(+1/0)_above_the_valence_band_eV": [4.424, 4.362, 4.303], "(0/-1)_above_the_valence_band_eV": [5.556, 5.516, 5.476]}}, "run_times": ["HSE06 relaxation and search for lower states of the perfect supercell, in the DFT code (300 atoms): 30 s on one H100.", "HSE06 relaxation and search for lower states, in the DFT code, 3 runs (300 atoms): 41 to 52 s each on one H100.", "HSE06 relaxations and searches for lower states under strain of the perfect supercell, in the DFT code, 5 runs (300 atoms): 50 to 97 s each on one H200.", "HSE06 relaxations and searches for lower states under strain, in the DFT code, 3 runs (300 atoms): 267 to 353 s each on one H100.", "DD-r²SCAN relaxation and search for lower states of the perfect supercell, in the DFT code (300 atoms): 43 s on one H200.", "DD-r²SCAN relaxation and search for lower states, in the DFT code, 3 runs (300 atoms): 62 to 77 s each on one H100.", "r²SCAN relaxation and search for lower states of the perfect supercell, in the DFT code (300 atoms): 66 s on 16 vCPUs (AMD EPYC).", "r²SCAN relaxation and search for lower states, in the DFT code, 3 runs (300 atoms): 138 to 354 s each on 16 vCPUs (AMD EPYC, AMD EPYC 9755)."]}